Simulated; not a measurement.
{"formula": "Ba4SnAt4", "space_group": "C2/m", "property": "orbital make-up of the electronic states", "method": {"name": "r²SCAN+rVV10, with Löwdin's projections of the states", "program": "our DFT code", "known_error": "In our tests on 61 crystals, our DFT code and VASP agreed within 0.05 eV on a centre and 1 point on a share nine times in ten, but another choice of orbitals often changes a share by 10 to 60% of itself, and typically moves a centre by 0.1 eV, or by 0.3 for an early metal's d and 0.7 for a metal's p."}, "notes": ["Our DFT code projects the states on free atoms' orbitals, made orthogonal by Löwdin's method, and our own script averages over energy, so counts and shares are approximate.", "A shell's centre is the mean energy of the middle 80% of its filled states, over all its element's atoms, and its marks are the means around their 10% and 90% points. Its count includes its share of the bonds, so a formally empty shell has one too.", "Energies are from the valence-band top, and states are counted down to −17 eV. A shell may have gaps between its marks, so its centre is a mean and needn't be a level. Weight in a distant band can pull a mark far out, and the centre too.", "The shares of the highest filled and the lowest empty state are means over any states that are degenerate with them. Those within 0.3 eV can differ, since a flatter band nearby can outweigh that state.", "The rest of the states lies in shells that aren't named, such as most elements' outer s, or in no orbital, as between the atoms. Most metals' empty p shells aren't projected on, so their neighbours' counts and shares take in part of that weight.", "The empty d shell of Ba is projected on for the shares, and not for the counts.", "The d shell of Ba is wide enough to take in part of the neighbours' states, so its weight in the filled states can be too high.", "These states are calculated without spin–orbit coupling, which would split At 6p, Ba 5p and Sn 5p.", "The remaining notes are on the crystal's structure and ground state.", "Nearly all the compounds of At from which the hull is built are copies of like elements' compounds, so a missing competing phase is likelier than usual.", "Spin–orbit coupling, left out unless a result names it, is strong in At. In our r²SCAN tests it raised four astatides' formation energies by 0.2 eV per At atom, lowered KAtF₄'s by as much, and narrowed the astatides' gaps by up to 0.9 eV."], "caution": "The crystal's structure or ground state is in some doubt; see the notes after the results.", "structure": {"cell": {"a": 16.653, "b": 5.122, "c": 12.107, "beta": 118.59}, "sites": [["Ba", "4i", 0.1826, 0, 0.287], ["Ba", "4i", 0.4097, 0, 0.0938], ["Sn", "2a", 0, 0, 0], ["At", "4i", 0.195, 0, 0.7885], ["At", "4i", 0.3984, 0, 0.5817]], "relaxed_in": "r²SCAN+rVV10", "starting_structure": "a guess, made by putting other elements into another crystal's structure, with its cell estimated from like compounds, by learned potentials and a fit to DFT's volumes"}, "values": {"filled_shells": {"Ba 5p": {"electrons_per_atom": 6.0, "centre_eV": -14.37, "lower_mark_eV": -14.6, "upper_mark_eV": -14.1}, "Sn 5s": {"electrons_per_atom": 1.7, "centre_eV": -5.94, "lower_mark_eV": -6.2, "upper_mark_eV": -5.5}, "Sn 5p": {"electrons_per_atom": 4.6, "centre_eV": -0.49, "lower_mark_eV": -1.5, "upper_mark_eV": -0.2}, "At 6p": {"electrons_per_atom": 5.7, "centre_eV": -3.93, "lower_mark_eV": -4.5, "upper_mark_eV": -3.4}}, "shares_within_0.3_eV_of_the_valence_band_top_percent": {"Sn 5p": 56, "Ba 5d": 38, "At 6p": 1, "the rest": 5}, "shares_within_0.3_eV_of_the_conduction_band_bottom_percent": {"Ba 5d": 92, "At 6p": 2, "Sn 5p": 1, "the rest": 5}, "shares_of_the_highest_filled_state_percent": {"Sn 5p": 53, "Ba 5d": 43, "At 6p": 2, "the rest": 2}, "shares_of_the_lowest_empty_state_percent": {"Ba 5d": 94, "At 6p": 1, "the rest": 5}}, "ground_state": {"method": "r²SCAN+rVV10", "program": "our DFT code", "energy_above_hull_meV_per_atom": 11, "magnetic_order": "none"}, "notes_on_the_results": {"notes": ["The highest energy at which Ba 5p holds most of the states is −14.01 eV, and the next band begins 7.90 eV above that.", "The remaining notes are on the crystal's structure and ground state.", "In r²SCAN+rVV10, a gap as narrow as this crystal's is often half the real one, or less."]}, "run_times": {"this_property": ["Our DFT code, r²SCAN+rVV10 single point with density of states, 2 runs (9 atoms, 6×6×6 k-mesh, 12×12×12 k-mesh for the density of states): 3.4 to 4.3 min each on 16 vCPUs (Intel Xeon).", "Of these, the runs added for the analysis of the shells (methods run: r²SCAN+rVV10) used 69 vCPU-minutes.", "Of these, the runs added for the analysis of the band edges (methods run: r²SCAN+rVV10) used 54 vCPU-minutes.", "A calculation may also rest on runs that weren't added for it."]}}